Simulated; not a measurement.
{"material": "Pm-3m KMgF₃(100) on I-42d MgGeP₂(001)", "family": "junctions of semiconductors and insulators", "design": {"substrate": "MgGeP2", "film": "KMgF3", "fit": 1}, "method": "One abrupt interface between two stoichiometric slabs in vacuum, at 0 K, with the film strained to the substrate. Indices are on the axes of each space group's standard setting. Each crystal was relaxed beforehand in r²SCAN+rVV10 in VASP. The learned potential PET-MAD ranked its faces and endings, and with D3 chose the arrangement, and but for magnetic metals and some other magnets set the film's thinning and inner displacements and each slab's far face, which DFT holds as they are. r²SCAN+rVV10 in our DFT code (PAW, 480 eV, dipole correction) relaxed up to 6 Å on each side of the interface, and the same atoms of each slab alone, for up to three pairs of endings. The values are those of the pair with the highest work of separation less the cost of its two cuts, which is the potential's less what the bare slabs gain in DFT. Band edges are those of the unstrained bulk crystals in HSE06, plus any spin–orbit shift from r²SCAN in VASP, lined up by the atoms' potentials in each slab's middle, and followed to the interface along any field there.", "check_against_measurements": {"summary": "The valence offsets were compared with published measurements on 103 pairs, whatever face was measured, and the conduction offsets on 40, many of them derived from measured gaps. They were 0.91 and 0.93 eV off (root mean square). Half of the valence offsets were within 0.38 eV, but 19 missed by over 1 eV, and the worst by 3.9 eV. Sorted afterwards, those with a face that is said to be made neutral by a partly filled plane, or with a warning of a field, did no better than predicting no change, and those with a gap of over 6 eV were about 1.2 eV off. The work and the dipole are unchecked. About a fifth of the library was added after this comparison: most of its magnets, ordered alloys and semimetals, every crystal of over 24 atoms, and those with Pr, Nd or a noble gas.", "properties": {"valence offset": {"bar": "missed, with a mean error in a change of 0.92 eV, against a bar of 0.35 and 1.76 for predicting no change", "least_change_taken_as_resolved": "0.95 eV"}, "conduction offset": {"bar": "missed, with a mean error in a change of 0.70 eV, against a bar of 0.35 and 1.42 for predicting no change", "least_change_taken_as_resolved": "0.95 eV"}}}, "known_limit": "Our DFT code often warns that a k-mesh, which is shifted off Γ, lacks the crystal's symmetry. For 107 bulk crystals with that warning, the HSE06 gaps were within 0.1 eV of VASP's. Its effect on the slabs is untested.", "warnings": ["Nothing tests how far the two crystals would react in time, or whether this interface could be grown. Other faces, endings or oxygen contents can give very different values."], "caution": "Some of these results are doubtful; see the notes after them.", "substrate": {"formula": "MgGeP2", "space_group": "I-42d", "lattice_lengths_A": [5.746, 5.746, 10.588], "face": "(001)", "cells_in_the_ending": 1, "outer_planes_before_relaxing": "P, MgGe at 1.3 Å, P₂ at 2.6 Å (the cut goes through a plane of P₂, and leaves it partly filled, with P)", "on_the_relaxed_bare_face": "each element's outermost atom lies at a depth of 0.0 Å for P, 0.9 Å for Ge and 1.0 Å for Mg", "hse06_gap_eV": 2.09, "r2scan_rvv10_gap_without_spin_orbit_coupling_eV": 1.67, "spin_orbit_coupling_included": true, "bare_ionisation_energy_eV": 5.58, "bare_electron_affinity_eV": 3.5}, "film": {"formula": "KMgF3", "space_group": "Pm-3m", "lattice_lengths_A": [3.95, 3.95, 3.95], "face": "(100)", "cells_in_the_ending": 1, "outer_planes_before_relaxing": "MgF₂, KF at 2.0 Å", "on_the_relaxed_bare_face": "each element's outermost atom lies at a depth of 0.0 Å for F, 0.1 Å for Mg and 2.0 Å for K", "note": "The lattice lengths are the unstrained crystal's, and the bare levels the strained film's.", "hse06_gap_eV": 9.8, "r2scan_rvv10_gap_without_spin_orbit_coupling_eV": 8.41, "spin_orbit_coupling_included": false, "bare_ionisation_energy_eV": 9.37, "bare_electron_affinity_eV": -0.43}, "fit": "2 cells of KMgF₃(100) on 1 of MgGeP₂(001), with [01-1] along [100], in 33.0 Å² and 78 atoms; the film is strained by +2.9% and +2.9% in the plane and −1.3% along its normal", "values": {"valence_offset_eV": -5.14, "conduction_offset_eV": 2.57, "work_of_separation_J_per_m2": 0.7, "shortest_distance_across_A": 1.95, "interface_dipole_eV": -1.35, "alignment": "straddling (type I), with the lower conduction edge in MgGeP₂ and the higher valence edge in MgGeP₂"}, "standard_errors": {}, "definitions": {"valence_offset_eV": "The film's valence edge less the substrate's.", "conduction_offset_eV": "The film's conduction edge less the substrate's.", "work_of_separation_J_per_m2": "The energy to part the interface into two relaxed slabs, with the film still strained.", "shortest_distance_across_A": "The shortest distance between an atom of the substrate and one of the film.", "interface_dipole_eV": "How far joining raises the film's levels against the substrate's, from where a common vacuum level puts them."}, "search": ["the learned potential PET-MAD, with D3's dispersion, relaxed 32 placings of 2 pairs of endings, and has a work of separation of 0.76 J/m² for this one", "MgGeP₂ ends, before relaxing and in one cell of its face, in P, MgGe at 1.3 Å, P₂ at 2.6 Å (the cut goes through a plane of P₂, and leaves it partly filled, with P)", "KMgF₃ ends, before relaxing and in one cell of its face, in MgF₂, KF at 2.0 Å"], "other_endings": ["in the same DFT with KMgF₃ ending in KF, MgF₂ at 2.0 Å, which ranks 0.34 J/m² behind: valence offset −5.70 eV, conduction offset +2.01 eV, dipole −3.05 eV and work of separation 0.35 J/m², with a bare ionisation energy of 8.23 eV for KMgF₃ and F–Mg nearest across (its joined cell's furthest atom, of P, moved 1.70 Å; less sure, for a rearranged joined cell, a rearranged bare slab and the start of a reaction or of mixing)"], "bonding": "shortest distance across 1.95 Å (F–Mg, the film's atom first); contacts within 1.17 times their covalent radii and 0.7 Å of both atoms' shortest: F–Mg 3.0 per nm² at 1.95 Å, Mg–P 3.0 per nm² at 2.55 Å", "structure": {"cell_A": [[5.746, 0.0, 0.0], [0.0, 5.746, 0.0], [0.0, 0.0, 51.2]], "symbols": "P Mg Ge P P Mg Ge P P Mg Ge P P Mg Ge P P Mg Ge P P Mg Ge P P Mg Ge P K F Mg F F K F Mg F F K F Mg F F K F Mg F F K F Mg F F K F Mg F F K F Mg F F K F Mg F F K F Mg F F K F Mg F F", "substrate_atoms": 28, "positions_from_the_learned_potential_A": [[1.78, 5.03, 6.69], [2.58, 3.06, 7.98], [0.43, 5.41, 8.34], [1.27, 1.48, 9.48], [4.48, 4.21, 9.37], [2.94, 0.01, 10.72], [5.73, 2.87, 10.83], [4.31, 1.6, 12.13], [1.46, 4.16, 12.08], [0.0, 0.0, 13.43], [2.87, 2.87, 13.43], [4.14, 4.31, 14.76], [1.61, 1.44, 14.76], [0.0, 2.87, 16.08], [2.87, 0.0, 16.08], [1.44, 4.48, 17.4], [4.31, 1.26, 17.4], [2.87, 2.87, 18.73], [0.0, 0.0, 18.73], [1.33, 1.38, 20.08], [4.46, 4.33, 20.03], [2.91, 5.7, 21.54], [5.72, 2.84, 21.29], [4.24, 1.74, 22.67], [1.16, 4.19, 22.84], [0.12, 0.52, 24.24], [3.47, 3.67, 23.74], [1.44, 2.85, 24.54], [3.95, 3.92, 44.4], [3.95, 1.05, 44.51], [3.95, 1.05, 42.56], [5.39, 2.48, 42.54], [2.52, 2.48, 42.54], [3.95, 3.92, 40.57], [3.95, 1.05, 40.59], [3.95, 1.05, 38.63], [5.39, 2.48, 38.63], [2.51, 2.48, 38.63], [3.95, 3.92, 36.68], [3.95, 1.05, 36.68], [3.95, 1.05, 34.74], [5.39, 2.48, 34.74], [2.51, 2.48, 34.74], [3.95, 3.92, 32.79], [3.95, 1.05, 32.79], [3.96, 1.03, 30.84], [5.38, 2.49, 30.8], [2.51, 2.48, 30.74], [3.93, 3.93, 28.93], [4.09, 0.86, 28.88], [3.89, 1.12, 26.98], [5.29, 2.6, 27.06], [2.52, 2.44, 27.24], [1.08, 1.05, 44.4], [1.08, 3.92, 44.51], [1.08, 3.92, 42.56], [2.52, 5.36, 42.54], [5.39, 5.36, 42.54], [1.08, 1.04, 40.57], [1.08, 3.92, 40.59], [1.08, 3.92, 38.63], [2.51, 5.35, 38.63], [5.39, 5.35, 38.63], [1.08, 1.05, 36.68], [1.08, 3.92, 36.68], [1.08, 3.92, 34.74], [2.51, 5.35, 34.74], [5.39, 5.35, 34.74], [1.08, 1.05, 32.79], [1.08, 3.92, 32.79], [1.06, 3.94, 30.83], [2.51, 5.36, 30.83], [5.39, 5.35, 30.89], [1.05, 1.05, 28.9], [0.97, 4.09, 28.83], [1.18, 3.82, 26.9], [2.48, 5.4, 26.88], [5.26, 0.06, 26.02]], "relaxed_positions_A": [[1.78, 5.03, 6.69], [2.58, 3.06, 7.98], [0.43, 5.41, 8.34], [1.27, 1.48, 9.48], [4.48, 4.21, 9.37], [2.94, 0.01, 10.72], [5.73, 2.87, 10.83], [4.31, 1.6, 12.13], [1.46, 4.16, 12.08], [0.0, 0.0, 13.43], [2.87, 2.87, 13.43], [4.14, 4.31, 14.76], [1.61, 1.44, 14.76], [0.0, 2.87, 16.08], [2.87, 0.0, 16.08], [1.44, 4.48, 17.4], [4.31, 1.26, 17.4], [2.87, 2.87, 18.73], [0.0, 0.0, 18.73], [1.33, 1.37, 20.08], [4.47, 4.31, 20.04], [2.91, 5.68, 21.54], [5.73, 2.83, 21.3], [4.23, 1.75, 22.67], [1.16, 4.19, 22.87], [0.11, 0.49, 24.2], [3.51, 3.67, 23.82], [1.44, 2.83, 24.56], [3.94, 3.94, 44.37], [3.94, 1.07, 44.48], [3.94, 1.07, 42.53], [5.38, 2.5, 42.51], [2.51, 2.5, 42.51], [3.94, 3.94, 40.55], [3.94, 1.07, 40.57], [3.94, 1.07, 38.61], [5.38, 2.5, 38.61], [2.51, 2.5, 38.61], [3.94, 3.94, 36.66], [3.94, 1.07, 36.66], [3.94, 1.07, 34.71], [5.38, 2.5, 34.71], [2.51, 2.5, 34.71], [3.94, 3.94, 32.76], [3.94, 1.07, 32.76], [3.95, 1.05, 30.8], [5.38, 2.5, 30.79], [2.5, 2.5, 30.74], [3.93, 3.96, 28.9], [4.09, 0.87, 28.86], [3.88, 1.16, 26.95], [5.28, 2.63, 27.09], [2.52, 2.48, 27.29], [1.07, 1.07, 44.37], [1.07, 3.94, 44.48], [1.07, 3.94, 42.53], [2.51, 5.38, 42.51], [5.38, 5.38, 42.51], [1.07, 1.06, 40.55], [1.07, 3.94, 40.57], [1.07, 3.94, 38.61], [2.51, 5.38, 38.61], [5.38, 5.38, 38.61], [1.07, 1.07, 36.66], [1.07, 3.94, 36.66], [1.07, 3.94, 34.71], [2.51, 5.38, 34.71], [5.38, 5.38, 34.71], [1.07, 1.07, 32.76], [1.07, 3.94, 32.76], [1.06, 3.96, 30.79], [2.5, 5.38, 30.82], [5.38, 5.37, 30.9], [1.04, 1.06, 28.86], [0.95, 4.13, 28.83], [1.17, 3.84, 26.88], [2.47, 5.43, 26.9], [5.28, 0.1, 26.03]], "largest_force_eV_per_A": 0.07}, "notes_on_the_results": {"warnings": ["MgGeP₂'s bare levels, and so the dipole, are those of its partly filled plane, and may be far from a real surface's. So may the line-up, where the crystals hardly bond.", "The joined cell has rearranged, moving an atom of P in MgGeP₂ by 1.6 Å, and another search could end elsewhere.", "The crystals have begun to react or mix, and the values include that. These atoms have lost at least half of their shortest bonds to their own crystal, and are bonded to the other: 1 F of KMgF₃ (from Mg to Mg).", "Alone, the slab of MgGeP₂ has rearranged, moving an atom of P by 1.6 Å, much as in the joined cell. Its bare levels are that slab's, and the work is measured against it."]}, "run_times": ["structure search with the learned potential PET-MAD and D3 (78 atoms): 292 s on 16 vCPUs (AMD EPYC).", "r²SCAN+rVV10 potentials and edges of a bulk crystal in our DFT code, 2 runs (5 to 8 atoms): 4 to 5 s each on 16 vCPUs (AMD EPYC).", "HSE06 band edges of a bulk crystal in our DFT code, 2 runs (5 to 8 atoms): 8 to 10 s each on 16 vCPUs (AMD EPYC, Intel Xeon).", "r²SCAN+rVV10 relaxation of a slab in our DFT code, 5 runs (28 to 78 atoms): 37 to 436 s each on 16 vCPUs (Intel Xeon).", "r²SCAN+rVV10 single point of a slab in our DFT code, 5 runs (28 to 78 atoms): 26 to 60 s each on 16 vCPUs (AMD EPYC, Intel Xeon)."]}